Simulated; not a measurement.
{"formula": "Y2NiAl7", "space_group": "I4_1md", "property": "orbital make-up of the electronic states", "method": {"name": "r²SCAN, with Löwdin's projections of the states", "program": "our DFT code", "known_error": "In our tests on 61 crystals, our DFT code and VASP agreed within 0.05 eV on a centre and 1 point on a share nine times in ten, but another choice of orbitals often changes a share by 10 to 60% of itself, and typically moves a centre by 0.1 eV, or by 0.3 for an early metal's d and 0.7 for a metal's p."}, "notes": ["Our DFT code projects the states on free atoms' orbitals, made orthogonal by Löwdin's method, and our own script averages over energy, so counts and shares are approximate.", "A shell's centre is the mean energy of the middle 80% of its filled states, over all its element's atoms, and its marks are the means around their 10% and 90% points. Its count includes its share of the bonds, so a formally empty shell has one too.", "Energies are from the Fermi level, and states are counted down to −12 eV, or −17 for Y 4d and Al 3p. A shell may have gaps between its marks, so its centre is a mean and needn't be a level. Weight in a distant band can pull a mark far out, and the centre too.", "Densities of states are of both spins, and are converged to about 5%, except beside narrow peaks and in dips. Those at the Fermi level are averaged over about 0.1 eV, so beside a steep edge they take in its tail.", "The rest of the states lies in shells that aren't named, such as most elements' outer s, or in no orbital, as between the atoms. Most metals' empty p shells aren't projected on, so their neighbours' counts and shares take in part of that weight.", "The d shell of Y is wide enough to take in part of the neighbours' states, so its weight in the filled states and at the Fermi level can be too high."], "structure": {"cell": {"a": 5.87, "c": 21.658}, "sites": [["Y", "4a", 0, 0, 0], ["Y", "4a", 0, 0, 0.4973], ["Ni", "4a", 0, 0, 0.6856], ["Al", "4a", 0, 0, 0.1909], ["Al", "4a", 0, 0, 0.3044], ["Al", "4a", 0, 0, 0.7919], ["Al", "16c", 0.2322, 0.2551, 0.8755]], "relaxed_in": "r²SCAN", "starting_structure": "a guess, made by putting other elements into another crystal's structure, and relaxing or resizing it with learned potentials"}, "values": {"filled_shells": {"Y 4d": {"electrons_per_atom": 2.2, "centre_eV": -2.39, "lower_mark_eV": -6.1, "upper_mark_eV": -0.5}, "Ni 3d": {"electrons_per_atom": 9.0, "centre_eV": -2.32, "lower_mark_eV": -3.3, "upper_mark_eV": -1.4}, "Al 3p": {"electrons_per_atom": 2.3, "centre_eV": -3.56, "lower_mark_eV": -7.6, "upper_mark_eV": -1.0}}, "states_at_the_fermi_level_per_eV_per_atom": 0.23, "mean_states_per_eV_per_atom_in_ranges_from_the_fermi_level": {"−1.5 to 0 eV": 0.39, "−0.3 to 0 eV": 0.2, "0 to 0.3 eV": 0.26, "0 to 1.5 eV": 0.44}, "shares_at_the_fermi_level_percent": {"Al 3p": 43, "Y 4d": 36, "Ni 3d": 8, "the rest": 13}, "states_at_the_fermi_level_per_eV_per_atom_of_its_element": {"Y 4d": 0.4, "Ni 3d": 0.17, "Al 3p": 0.14}}, "ground_state": {"method": "r²SCAN", "program": "our DFT code", "energy_above_hull_meV_per_atom": 76, "magnetic_order": "none"}, "notes_on_the_results": {"notes": ["Within 1.5 eV of the Fermi level the density of states, per eV and atom and averaged over about 0.1 eV, is highest (0.76) at the lower end of that range. Within 1.5 eV of the Fermi level it is lowest (0.20) at −0.15 eV."]}, "run_times": {"this_property": ["Our DFT code, r²SCAN single point with density of states (20 atoms, 7×7×7 k-mesh, 12×12×12 k-mesh for the density of states): 49 s on 16 vCPUs (AMD EPYC)."]}}